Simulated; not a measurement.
{"series": "Adsorption of Sn(NMe2)4 on fluorinated crystalline oxides", "what_changes": "the oxide", "about": "These values are gathered from the members' own records, and the series may have further members that aren't given here. A pair of members is compared in the methods that have both. The methods disagree on it if two put it in opposite orders, each by more than any stated margin, and it's otherwise too close to tell if one is within that margin. Signs are counted likewise. A percentage is null where the mean size is within the margin. Agreement between methods doesn't show that they're right.", "quantities": [{"quantity": "adsorption energy, in eV", "methods_and_checks": ["Plane-wave PAW DFT, with one adsorbate in a periodic slab's cell. A learned potential proposed the poses, r²SCAN+rVV10 relaxed the best, and the other functionals took its lowest structure, which they relaxed again on metals and left as it was elsewhere, so another form may be lower in them. Each value is for the lowest structure found in which the adsorbate stays whole, counted from the clean slab and the free adsorbate, and is negative for binding. A member that reacted in every start, or in effect in its lowest structure, is missing. Reactions weren't searched for and no barrier was calculated, so a member with no remark on a lower product may be only metastable too. Members can also differ in their cell, as each one's coverage shows, and unlike surfaces in their slab's thickness and in how fully they're ended."], "members": [{"member": "α-cristobalite SiO₂(101) with 4.9 F per nm²", "note": "0.6 per nm²; N bonded to the surface's Si at 1.99 Å; its class is unchecked against measurements", "r²SCAN+rVV10": -0.88, "rev-vdW-DF2": -0.67, "RPBE-D3": -0.56, "HSE06-D3": -0.75, "ωB97M-V": -0.91}, {"member": "fluorinated anatase TiO₂(101), with 5.2 terminal F and 5.2 bridging F per nm²", "note": "0.9 per nm²; no bond to the surface; the search also met a lower product of a reaction, at -1.36 eV in r²SCAN+rVV10; that product may have a partly filled band, so its energy may depend more than usual on the coverage; its class is unchecked against measurements; its own record has a doubt", "r²SCAN+rVV10": -1.3, "rev-vdW-DF2": -1.2, "RPBE-D3": -1.26, "HSE06-D3": -0.95}, {"member": "fluorinated wurtzite ZnO(10-10), with 11.9 F per nm²", "note": "0.7 per nm²; N bonded to the surface's Zn at 1.96 Å, with 1 Zn–O bond of the slab opened; counted from a metastable form of the clean slab; its class is unchecked against measurements", "r²SCAN+rVV10": -2.72, "rev-vdW-DF2": -2.31, "RPBE-D3": -2.26, "HSE06-D3": -2.41, "ωB97M-V": -2.6}, {"member": "fluorinated β-Ga₂O₃(010), with 2.9 terminal F and 8.7 bridging F per nm²", "note": "0.7 per nm²; N bonded to the surface's Ga at 2.03 Å; counted from a metastable form of the clean slab; its class is unchecked against measurements", "r²SCAN+rVV10": -3.94, "rev-vdW-DF2": -3.34, "RPBE-D3": -3.0, "HSE06-D3": -3.62, "ωB97M-V": -3.9}, {"member": "fluorinated bixbyite Y₂O₃(111), with 3.1 bridging F per nm²", "note": "0.5 per nm²; N bonded to the surface's Y at 2.58 Å; its class is unchecked against measurements", "r²SCAN+rVV10": -2.39, "rev-vdW-DF2": -1.88, "RPBE-D3": -1.85, "HSE06-D3": -2.54, "ωB97M-V": -2.44}, {"member": "fluorinated monoclinic ZrO₂(-111), with 18.0 F per nm²", "note": "0.8 per nm²; N bonded to the surface's Zr at 2.33 Å, with 2 Zr–O and 4 Zr–F bonds of the slab opened; counted from a metastable form of the clean slab; its class is unchecked against measurements", "r²SCAN+rVV10": -2.18, "rev-vdW-DF2": -2.16, "RPBE-D3": -2.38, "HSE06-D3": -2.35, "ωB97M-V": -2.23}, {"member": "fluorinated bixbyite In₂O₃(111), with 3.4 bridging F per nm²", "note": "0.6 per nm²; N bonded to the surface's In at 2.31 Å, with 1 In–F bond of the slab opened; its class is unchecked against measurements", "r²SCAN+rVV10": -2.94, "rev-vdW-DF2": -2.3, "RPBE-D3": -2.1, "HSE06-D3": -2.82, "ωB97M-V": -2.93}, {"member": "fluorinated rutile SnO₂(110), with 4.7 terminal F and 4.7 bridging F per nm²", "note": "0.8 per nm²; Sn bonded to the surface's F at 2.30 Å; on a denser k-mesh than usual; this state may have a partly filled band, so its energy may depend more than usual on the coverage; the search also met a lower product of a reaction, at -2.17 eV in r²SCAN+rVV10; that product may have a partly filled band, so its energy may depend more than usual on the coverage; its class is unchecked against measurements; its own record has a doubt", "r²SCAN+rVV10": -1.97, "rev-vdW-DF2": -2.1, "RPBE-D3": -1.97}, {"member": "fluorinated monoclinic HfO₂(-111), with 18.3 F per nm²", "note": "0.8 per nm²; N bonded to the surface's Hf at 2.26 Å, with 2 Hf–O and 5 Hf–F bonds of the slab opened; counted from a metastable form of the clean slab; its class is unchecked against measurements", "r²SCAN+rVV10": -2.39, "rev-vdW-DF2": -2.38, "RPBE-D3": -2.69, "HSE06-D3": -2.62, "ωB97M-V": -2.44}], "agreement": {"margin": 0.05, "all methods": {"on_each_member's_sign": {"agree": 9, "disagree": 0}, "on_each_pair's_order": {"agree": 27, "disagree": 8, "too_close_to_tell": 1}}, "rev-vdW-DF2 against r²SCAN+rVV10": {"on_each_member's_sign": {"agree": 9, "disagree": 0}, "on_each_pair's_order": {"agree": 30, "disagree": 4, "too_close_to_tell": 2}, "mean_difference": 0.263, "mean_absolute_difference_as_percent_of_the_mean_size": 12.7, "mean_absolute_difference_in_changes_between_members_as_percent_of_their_mean_size": 32.5}, "RPBE-D3 against r²SCAN+rVV10": {"on_each_member's_sign": {"agree": 9, "disagree": 0}, "on_each_pair's_order": {"agree": 28, "disagree": 7, "too_close_to_tell": 1}, "mean_difference": 0.293, "mean_absolute_difference_as_percent_of_the_mean_size": 17.6, "mean_absolute_difference_in_changes_between_members_as_percent_of_their_mean_size": 50.8}, "HSE06-D3 against r²SCAN+rVV10": {"on_each_member's_sign": {"agree": 8, "disagree": 0}, "on_each_pair's_order": {"agree": 25, "disagree": 2, "too_close_to_tell": 1}, "mean_difference": 0.085, "mean_absolute_difference_as_percent_of_the_mean_size": 9.5, "mean_absolute_difference_in_changes_between_members_as_percent_of_their_mean_size": 25.3}, "ωB97M-V against r²SCAN+rVV10": {"on_each_member's_sign": {"agree": 7, "disagree": 0}, "on_each_pair's_order": {"agree": 20, "disagree": 0, "too_close_to_tell": 1}, "mean_difference": -0.00143, "mean_absolute_difference_as_percent_of_the_mean_size": 2.0, "mean_absolute_difference_in_changes_between_members_as_percent_of_their_mean_size": 6.8}}}]}